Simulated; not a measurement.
{"material": "P4₂/nmc HfO₂(001) on Pm-3m Mg₃NF₃(100)", "family": "junctions of semiconductors and insulators", "design": {"substrate": "Mg3NF3", "film": "HfO2 P4_2/nmc", "fit": 1}, "method": "One abrupt interface between two stoichiometric slabs in vacuum, at 0 K, with the film strained to the substrate. Indices are on the axes of each space group's standard setting. Each crystal was relaxed beforehand in r²SCAN+rVV10 in VASP. The learned potential PET-MAD ranked its faces and endings, and with D3 chose the arrangement, and but for magnetic metals and some other magnets set the film's thinning and inner displacements and each slab's far face, which DFT holds as they are. r²SCAN+rVV10 in our DFT code (PAW, 480 eV, dipole correction) relaxed up to 6 Å on each side of the interface, and the same atoms of each slab alone, for up to three pairs of endings. The values are those of the pair with the highest work of separation less the cost of its two cuts, which is the potential's less what the bare slabs gain in DFT. Band edges are those of the unstrained bulk crystals in HSE06, plus any spin–orbit shift from r²SCAN in VASP, lined up by the atoms' potentials in each slab's middle, and followed to the interface along any field there.", "check_against_measurements": {"summary": "The valence offsets were compared with published measurements on 103 pairs, whatever face was measured, and the conduction offsets on 40, many of them derived from measured gaps. They were 0.91 and 0.93 eV off (root mean square). Half of the valence offsets were within 0.38 eV, but 19 missed by over 1 eV, and the worst by 3.9 eV. Sorted afterwards, those with a face that is said to be made neutral by a partly filled plane, or with a warning of a field, did no better than predicting no change, and those with a gap of over 6 eV were about 1.2 eV off. The work and the dipole are unchecked. About a fifth of the library was added after this comparison: most of its magnets, ordered alloys and semimetals, every crystal of over 24 atoms, and those with Pr, Nd or a noble gas.", "properties": {"valence offset": {"bar": "missed, with a mean error in a change of 0.92 eV, against a bar of 0.35 and 1.76 for predicting no change", "least_change_taken_as_resolved": "0.95 eV"}, "conduction offset": {"bar": "missed, with a mean error in a change of 0.70 eV, against a bar of 0.35 and 1.42 for predicting no change", "least_change_taken_as_resolved": "0.95 eV"}}}, "warnings": ["Nothing tests how far the two crystals would react in time, or whether this interface could be grown. Other faces, endings or oxygen contents can give very different values."], "caution": "Some of these results are doubtful; see the notes after them.", "substrate": {"formula": "Mg3NF3", "space_group": "Pm-3m", "lattice_lengths_A": [4.181, 4.181, 4.181], "face": "(100)", "cells_in_the_ending": 1, "outer_planes_before_relaxing": "MgF₂, Mg₂NF at 2.1 Å", "on_the_relaxed_bare_face": "each element's outermost atom lies at a depth of 0.0 Å for F, 0.1 Å for Mg and 2.1 Å for N", "hse06_gap_eV": 5.48, "r2scan_rvv10_gap_without_spin_orbit_coupling_eV": 4.52, "spin_orbit_coupling_included": false, "bare_ionisation_energy_eV": 5.32, "bare_electron_affinity_eV": -0.16}, "film": {"formula": "HfO2", "space_group": "P4_2/nmc", "lattice_lengths_A": [3.564, 3.564, 5.152], "face": "(001)", "cells_in_the_ending": 1, "outer_planes_before_relaxing": "O, Hf at 1.0 Å, O at 2.1 Å, O at 2.6 Å", "on_the_relaxed_bare_face": "each element's outermost atom lies at a depth of 0.0 Å for O and 0.8 Å for Hf", "note": "The lattice lengths are the unstrained crystal's, and the bare levels the strained film's.", "hse06_gap_eV": 6.3, "r2scan_rvv10_gap_without_spin_orbit_coupling_eV": 5.16, "spin_orbit_coupling_included": true, "bare_ionisation_energy_eV": 8.63, "bare_electron_affinity_eV": 2.33}, "fit": "5 cells of HfO₂(001) on 4 of Mg₃NF₃(100), with [2-10] along [010], in 69.9 Å² and 245 atoms; the film is strained by +4.9% and +4.9% in the plane and −1.8% along its normal", "values": {"valence_offset_eV": -2.55, "conduction_offset_eV": -1.72, "work_of_separation_J_per_m2": 1.02, "shortest_distance_across_A": 2.0, "interface_dipole_eV": 0.77, "alignment": "staggered (type II), with the lower conduction edge in HfO₂ and the higher valence edge in Mg₃NF₃"}, "standard_errors": {}, "definitions": {"valence_offset_eV": "The film's valence edge less the substrate's.", "conduction_offset_eV": "The film's conduction edge less the substrate's.", "work_of_separation_J_per_m2": "The energy to part the interface into two relaxed slabs, with the film still strained.", "shortest_distance_across_A": "The shortest distance between an atom of the substrate and one of the film.", "interface_dipole_eV": "How far joining raises the film's levels against the substrate's, from where a common vacuum level puts them."}, "search": ["the learned potential PET-MAD, with D3's dispersion, relaxed 32 placings of 2 pairs of endings, and has a work of separation of 1.13 J/m² for this one", "Mg₃NF₃ ends, before relaxing and in one cell of its face, in MgF₂, Mg₂NF at 2.1 Å", "HfO₂ ends, before relaxing and in one cell of its face, in O, Hf at 1.0 Å, O at 2.1 Å, O at 2.6 Å"], "other_endings": ["in the same DFT with Mg₃NF₃ ending in Mg₂NF, MgF₂ at 2.1 Å, which ranks 0.12 J/m² behind: valence offset −2.35 eV, conduction offset −1.53 eV, dipole +0.25 eV and work of separation 0.89 J/m², with a bare ionisation energy of 6.04 eV for Mg₃NF₃ and O–Mg nearest across (its joined cell's furthest atom, of O, moved 2.64 Å; less sure, for a rearranged joined cell, a rearranged bare slab and a slab that may have changed form)"], "bonding": "shortest distance across 2.00 Å (O–Mg, the film's atom first); contacts within 1.17 times their covalent radii and 0.7 Å of both atoms' shortest: O–Mg 5.7 per nm² at 2.00–2.24 Å, Hf–F 2.9 per nm² at 2.05–2.32 Å", "structure": {"cell_A": [[8.362, 0.0, 0.0], [0.0, 8.362, 0.0], [0.0, 0.0, 51.84]], "symbols": "Mg Mg N F Mg F F Mg Mg N F Mg F F Mg Mg N F Mg F F Mg Mg N F Mg F F Mg Mg N F Mg F F Mg Mg N F Mg F F Mg Mg N F Mg F F Mg Mg N F Mg F F Mg Mg N F Mg F F Mg Mg N F Mg F F Mg Mg N F Mg F F Mg Mg N F Mg F F Mg Mg N F Mg F F Mg Mg N F Mg F F Mg Mg N F Mg F F Mg Mg N F Mg F F Mg Mg N F Mg F F Mg Mg N F Mg F F Mg Mg N F Mg F F Mg Mg N F Mg F F O Hf O O Hf O O Hf O O Hf O O Hf O O Hf O O Hf O O Hf O O Hf O O Hf O O Hf O O Hf O O Hf O O Hf O O Hf O O Hf O O Hf O O Hf O O Hf O O Hf O O Hf O O Hf O O Hf O O Hf O O Hf O O Hf O O Hf O O Hf O O Hf O O Hf O O Hf O O Hf O O Hf O O Hf O O Hf O", "substrate_atoms": 140, "positions_from_the_learned_potential_A": [[8.36, 2.09, 6.82], [2.09, 8.36, 6.82], [2.08, 2.09, 6.86], [8.36, 8.36, 6.61], [2.09, 2.09, 8.95], [2.09, 8.36, 8.96], [8.36, 2.09, 8.96], [8.36, 2.09, 11.05], [2.09, 8.36, 11.05], [2.09, 2.09, 11.06], [8.36, 8.36, 11.06], [2.09, 2.09, 13.15], [2.09, 0.0, 13.15], [0.0, 2.09, 13.15], [0.0, 2.09, 15.24], [2.09, 0.0, 15.24], [2.09, 2.09, 15.24], [0.0, 0.0, 15.24], [2.09, 2.09, 17.33], [2.09, 0.0, 17.33], [0.0, 2.09, 17.33], [0.0, 2.09, 19.42], [2.09, 0.0, 19.42], [2.09, 2.09, 19.42], [0.0, 0.0, 19.42], [2.12, 2.09, 21.54], [2.1, 8.35, 21.51], [0.01, 2.08, 21.49], [0.02, 2.09, 23.59], [2.12, 0.01, 23.73], [2.12, 2.09, 23.61], [0.02, 8.33, 23.58], [2.11, 2.17, 25.76], [2.26, 8.34, 25.77], [0.06, 2.08, 25.53], [8.36, 6.27, 6.82], [2.09, 4.18, 6.82], [2.08, 6.27, 6.86], [8.36, 4.18, 6.61], [2.09, 6.27, 8.95], [2.09, 4.18, 8.96], [8.36, 6.27, 8.96], [8.36, 6.27, 11.05], [2.09, 4.18, 11.05], [2.09, 6.27, 11.06], [8.36, 4.18, 11.06], [2.09, 6.27, 13.15], [2.09, 4.18, 13.15], [0.0, 6.27, 13.15], [0.0, 6.27, 15.24], [2.09, 4.18, 15.24], [2.09, 6.27, 15.24], [0.0, 4.18, 15.24], [2.09, 6.27, 17.33], [2.09, 4.18, 17.33], [0.0, 6.27, 17.33], [0.0, 6.27, 19.42], [2.09, 4.18, 19.42], [2.09, 6.27, 19.42], [0.0, 4.18, 19.42], [2.07, 6.28, 21.54], [2.09, 4.2, 21.5], [8.36, 6.28, 21.52], [8.36, 6.27, 23.62], [2.08, 4.19, 23.69], [2.11, 6.28, 23.67], [8.36, 4.21, 23.51], [1.88, 6.25, 25.88], [1.9, 4.19, 25.7], [8.29, 6.19, 25.64], [4.18, 2.09, 6.82], [6.27, 8.36, 6.82], [6.27, 2.09, 6.86], [4.18, 8.36, 6.61], [6.27, 2.09, 8.95], [6.27, 8.36, 8.96], [4.18, 2.09, 8.96], [4.18, 2.09, 11.05], [6.27, 8.36, 11.05], [6.27, 2.09, 11.06], [4.18, 8.36, 11.06], [6.27, 2.09, 13.15], [6.27, 0.0, 13.15], [4.18, 2.09, 13.15], [4.18, 2.09, 15.24], [6.27, 0.0, 15.24], [6.27, 2.09, 15.24], [4.18, 0.0, 15.24], [6.27, 2.09, 17.33], [6.27, 0.0, 17.33], [4.18, 2.09, 17.33], [4.18, 2.09, 19.42], [6.27, 0.0, 19.42], [6.27, 2.09, 19.42], [4.18, 0.0, 19.42], [6.26, 2.08, 21.53], [6.27, 8.35, 21.5], [4.19, 2.09, 21.49], [4.2, 2.11, 23.69], [6.27, 0.01, 23.68], [6.29, 2.08, 23.59], [4.19, 8.36, 23.62], [6.41, 2.13, 25.75], [6.33, 8.31, 25.69], [4.22, 2.29, 25.67], [4.18, 6.27, 6.82], [6.27, 4.18, 6.82], [6.27, 6.27, 6.86], [4.18, 4.18, 6.61], [6.27, 6.27, 8.95], [6.27, 4.18, 8.96], [4.18, 6.27, 8.96], [4.18, 6.27, 11.05], [6.27, 4.18, 11.05], [6.27, 6.27, 11.06], [4.18, 4.18, 11.06], [6.27, 6.27, 13.15], [6.27, 4.18, 13.15], [4.18, 6.27, 13.15], [4.18, 6.27, 15.24], [6.27, 4.18, 15.24], [6.27, 6.27, 15.24], [4.18, 4.18, 15.24], [6.27, 6.27, 17.33], [6.27, 4.18, 17.33], [4.18, 6.27, 17.33], [4.18, 6.27, 19.42], [6.27, 4.18, 19.42], [6.27, 6.27, 19.42], [4.18, 4.18, 19.42], [6.28, 6.28, 21.52], [6.26, 4.2, 21.5], [4.17, 6.28, 21.47], [4.16, 6.27, 23.49], [6.26, 4.17, 23.64], [6.22, 6.27, 23.62], [4.17, 4.21, 23.57], [6.36, 6.24, 25.7], [6.25, 4.19, 25.63], [3.63, 5.73, 26.79], [1.74, 5.55, 45.23], [2.6, 3.83, 44.44], [4.15, 4.91, 43.68], [1.37, 6.32, 42.52], [2.9, 7.38, 41.72], [3.99, 5.81, 40.88], [1.9, 6.87, 39.91], [3.05, 5.36, 39.01], [4.73, 6.19, 38.02], [2.22, 7.03, 37.46], [3.89, 7.86, 36.48], [4.73, 6.19, 35.49], [2.22, 7.03, 34.93], [3.05, 5.36, 33.95], [4.89, 5.92, 32.99], [2.58, 6.3, 32.05], [4.31, 7.08, 31.26], [5.5, 5.62, 30.41], [3.39, 6.62, 29.39], [4.6, 5.25, 28.56], [6.17, 6.0, 27.66], [3.41, 2.21, 45.23], [4.28, 0.49, 44.44], [5.83, 1.57, 43.68], [3.04, 2.98, 42.52], [4.57, 4.04, 41.72], [5.66, 2.46, 40.88], [3.57, 3.52, 39.91], [4.73, 2.01, 39.01], [6.4, 2.84, 38.02], [3.89, 3.68, 37.46], [5.56, 4.52, 36.48], [6.4, 2.85, 35.49], [3.89, 3.68, 34.93], [4.73, 2.01, 33.95], [6.47, 2.65, 33.02], [4.17, 3.05, 32.09], [5.94, 3.72, 31.27], [7.07, 2.21, 30.41], [4.88, 3.36, 29.32], [5.55, 1.4, 28.86], [7.0, 2.18, 27.73], [6.75, 3.88, 45.23], [7.62, 2.16, 44.44], [0.81, 3.24, 43.68], [6.39, 4.65, 42.52], [7.91, 5.71, 41.72], [0.65, 4.14, 40.88], [6.92, 5.19, 39.91], [8.07, 3.68, 39.01], [1.38, 4.52, 38.02], [7.24, 5.35, 37.46], [0.55, 6.19, 36.48], [1.39, 4.52, 35.49], [7.24, 5.36, 34.93], [8.07, 3.68, 33.95], [1.57, 4.17, 33.0], [7.62, 4.66, 32.09], [1.03, 5.13, 31.21], [1.85, 3.52, 30.28], [8.26, 4.66, 29.22], [0.3, 2.65, 28.85], [1.77, 1.95, 27.7], [0.06, 0.54, 45.23], [0.93, 7.18, 44.44], [2.48, 8.26, 43.68], [8.06, 1.31, 42.52], [1.22, 2.36, 41.72], [2.32, 0.79, 40.88], [0.23, 1.85, 39.91], [1.38, 0.34, 39.01], [3.05, 1.17, 38.02], [0.55, 2.01, 37.46], [2.22, 2.85, 36.48], [3.06, 1.17, 35.49], [0.55, 2.01, 34.93], [1.38, 0.34, 33.95], [3.23, 0.76, 32.97], [0.81, 1.49, 32.31], [2.57, 1.94, 31.32], [3.78, 0.67, 30.26], [1.11, 0.97, 29.89], [2.49, 0.13, 28.43], [4.29, 0.51, 27.7], [5.08, 7.23, 45.23], [5.95, 5.5, 44.44], [7.5, 6.59, 43.68], [4.71, 8.0, 42.52], [6.24, 0.69, 41.72], [7.34, 7.48, 40.88], [5.24, 0.18, 39.91], [6.4, 7.03, 39.01], [8.07, 7.86, 38.02], [5.56, 0.34, 37.46], [7.24, 1.17, 36.48], [8.08, 7.86, 35.49], [5.57, 0.34, 34.93], [6.4, 7.03, 33.95], [8.24, 7.59, 33.02], [5.93, 8.12, 32.1], [7.8, 0.27, 31.25], [0.26, 6.89, 30.53], [6.73, 8.18, 29.42], [7.84, 6.56, 28.68], [1.13, 7.12, 27.77]], "relaxed_positions_A": [[8.36, 2.09, 6.82], [2.09, 8.36, 6.82], [2.08, 2.09, 6.86], [8.36, 8.36, 6.61], [2.09, 2.09, 8.95], [2.09, 8.36, 8.96], [8.36, 2.09, 8.96], [8.36, 2.09, 11.05], [2.09, 8.36, 11.05], [2.09, 2.09, 11.06], [8.36, 8.36, 11.06], [2.09, 2.09, 13.15], [2.09, 0.0, 13.15], [0.0, 2.09, 13.15], [0.0, 2.09, 15.24], [2.09, 0.0, 15.24], [2.09, 2.09, 15.24], [0.0, 0.0, 15.24], [2.09, 2.09, 17.33], [2.09, 0.0, 17.33], [0.0, 2.09, 17.33], [0.0, 2.09, 19.42], [2.09, 0.0, 19.42], [2.09, 2.09, 19.42], [0.0, 0.0, 19.42], [2.12, 2.09, 21.54], [2.1, 8.34, 21.54], [0.02, 2.08, 21.51], [0.02, 2.08, 23.59], [2.12, 0.01, 23.68], [2.12, 2.08, 23.63], [0.02, 8.33, 23.61], [2.11, 2.2, 25.73], [2.29, 8.33, 25.97], [0.07, 2.08, 25.55], [8.36, 6.27, 6.82], [2.09, 4.18, 6.82], [2.08, 6.27, 6.86], [8.36, 4.18, 6.61], [2.09, 6.27, 8.95], [2.09, 4.18, 8.96], [8.36, 6.27, 8.96], [8.36, 6.27, 11.05], [2.09, 4.18, 11.05], [2.09, 6.27, 11.06], [8.36, 4.18, 11.06], [2.09, 6.27, 13.15], [2.09, 4.18, 13.15], [0.0, 6.27, 13.15], [0.0, 6.27, 15.24], [2.09, 4.18, 15.24], [2.09, 6.27, 15.24], [0.0, 4.18, 15.24], [2.09, 6.27, 17.33], [2.09, 4.18, 17.33], [0.0, 6.27, 17.33], [0.0, 6.27, 19.42], [2.09, 4.18, 19.42], [2.09, 6.27, 19.42], [0.0, 4.18, 19.42], [2.06, 6.28, 21.53], [2.09, 4.21, 21.54], [8.36, 6.28, 21.55], [8.35, 6.27, 23.62], [2.08, 4.18, 23.67], [2.11, 6.29, 23.71], [8.36, 4.21, 23.54], [1.86, 6.21, 25.85], [1.88, 4.19, 25.71], [8.27, 6.17, 25.67], [4.18, 2.09, 6.82], [6.27, 8.36, 6.82], [6.27, 2.09, 6.86], [4.18, 8.36, 6.61], [6.27, 2.09, 8.95], [6.27, 8.36, 8.96], [4.18, 2.09, 8.96], [4.18, 2.09, 11.05], [6.27, 8.36, 11.05], [6.27, 2.09, 11.06], [4.18, 8.36, 11.06], [6.27, 2.09, 13.15], [6.27, 0.0, 13.15], [4.18, 2.09, 13.15], [4.18, 2.09, 15.24], [6.27, 0.0, 15.24], [6.27, 2.09, 15.24], [4.18, 0.0, 15.24], [6.27, 2.09, 17.33], [6.27, 0.0, 17.33], [4.18, 2.09, 17.33], [4.18, 2.09, 19.42], [6.27, 0.0, 19.42], [6.27, 2.09, 19.42], [4.18, 0.0, 19.42], [6.27, 2.08, 21.53], [6.27, 8.34, 21.52], [4.19, 2.09, 21.51], [4.21, 2.11, 23.69], [6.27, 0.01, 23.67], [6.29, 2.08, 23.61], [4.18, 8.35, 23.66], [6.41, 2.11, 25.72], [6.35, 8.3, 25.71], [4.22, 2.29, 25.71], [4.18, 6.27, 6.82], [6.27, 4.18, 6.82], [6.27, 6.27, 6.86], [4.18, 4.18, 6.61], [6.27, 6.27, 8.95], [6.27, 4.18, 8.96], [4.18, 6.27, 8.96], [4.18, 6.27, 11.05], [6.27, 4.18, 11.05], [6.27, 6.27, 11.06], [4.18, 4.18, 11.06], [6.27, 6.27, 13.15], [6.27, 4.18, 13.15], [4.18, 6.27, 13.15], [4.18, 6.27, 15.24], [6.27, 4.18, 15.24], [6.27, 6.27, 15.24], [4.18, 4.18, 15.24], [6.27, 6.27, 17.33], [6.27, 4.18, 17.33], [4.18, 6.27, 17.33], [4.18, 6.27, 19.42], [6.27, 4.18, 19.42], [6.27, 6.27, 19.42], [4.18, 4.18, 19.42], [6.27, 6.28, 21.52], [6.26, 4.2, 21.52], [4.16, 6.28, 21.5], [4.16, 6.27, 23.49], [6.26, 4.16, 23.63], [6.22, 6.27, 23.63], [4.16, 4.21, 23.59], [6.34, 6.24, 25.69], [6.24, 4.18, 25.65], [3.58, 5.72, 26.83], [1.72, 5.57, 45.18], [2.59, 3.85, 44.39], [4.14, 4.93, 43.63], [1.35, 6.34, 42.47], [2.88, 7.4, 41.67], [3.97, 5.83, 40.83], [1.88, 6.89, 39.86], [3.04, 5.38, 38.96], [4.71, 6.21, 37.97], [2.2, 7.04, 37.41], [3.87, 7.88, 36.43], [4.71, 6.21, 35.44], [2.2, 7.05, 34.88], [3.04, 5.38, 33.9], [4.87, 5.93, 32.96], [2.57, 6.3, 32.02], [4.3, 7.08, 31.21], [5.48, 5.59, 30.39], [3.37, 6.61, 29.38], [4.57, 5.22, 28.55], [6.13, 5.98, 27.67], [3.39, 2.23, 45.18], [4.26, 0.5, 44.39], [5.81, 1.59, 43.63], [3.02, 3.0, 42.47], [4.55, 4.06, 41.67], [5.65, 2.48, 40.83], [3.55, 3.54, 39.86], [4.71, 2.03, 38.96], [6.38, 2.86, 37.97], [3.88, 3.7, 37.41], [5.55, 4.54, 36.43], [6.39, 2.87, 35.44], [3.88, 3.7, 34.88], [4.71, 2.03, 33.9], [6.46, 2.65, 33.0], [4.16, 3.03, 32.06], [5.94, 3.69, 31.22], [7.08, 2.18, 30.41], [4.89, 3.32, 29.31], [5.56, 1.36, 28.83], [7.02, 2.14, 27.73], [6.74, 3.9, 45.18], [7.6, 2.18, 44.39], [0.79, 3.26, 43.63], [6.37, 4.67, 42.47], [7.9, 5.73, 41.67], [0.63, 4.16, 40.83], [6.9, 5.21, 39.86], [8.05, 3.7, 38.96], [1.37, 4.54, 37.97], [7.22, 5.37, 37.41], [0.53, 6.21, 36.43], [1.37, 4.54, 35.44], [7.22, 5.38, 34.88], [8.05, 3.7, 33.9], [1.55, 4.19, 32.98], [7.61, 4.65, 32.06], [1.03, 5.11, 31.18], [1.86, 3.51, 30.26], [8.23, 4.62, 29.24], [0.3, 2.63, 28.83], [1.81, 1.99, 27.7], [0.05, 0.56, 45.18], [0.91, 7.19, 44.39], [2.46, 8.28, 43.63], [8.04, 1.33, 42.47], [1.21, 2.38, 41.67], [2.3, 0.81, 40.83], [0.21, 1.87, 39.86], [1.36, 0.36, 38.96], [3.04, 1.19, 37.97], [0.53, 2.03, 37.41], [2.2, 2.87, 36.43], [3.04, 1.19, 35.44], [0.53, 2.03, 34.88], [1.36, 0.36, 33.9], [3.22, 0.77, 32.94], [0.82, 1.48, 32.26], [2.58, 1.9, 31.26], [3.81, 0.66, 30.23], [1.11, 0.92, 29.83], [2.48, 0.11, 28.28], [4.33, 0.44, 27.68], [5.07, 7.25, 45.18], [5.93, 5.52, 44.39], [7.48, 6.61, 43.63], [4.7, 8.02, 42.47], [6.22, 0.71, 41.67], [7.32, 7.5, 40.83], [5.23, 0.2, 39.86], [6.38, 7.05, 38.96], [8.06, 7.88, 37.97], [5.55, 0.35, 37.41], [7.22, 1.19, 36.43], [8.06, 7.88, 35.44], [5.55, 0.36, 34.88], [6.38, 7.05, 33.9], [8.23, 7.59, 33.0], [5.93, 8.11, 32.08], [7.8, 0.25, 31.21], [0.24, 6.86, 30.52], [6.72, 8.14, 29.42], [7.82, 6.52, 28.67], [1.11, 7.05, 27.79]], "largest_force_eV_per_A": 0.041}, "notes_on_the_results": {"warnings": ["In the slab of HfO₂, the elements' potentials have shifted from the bulk's by amounts that differ by 0.41 eV, and their mean places its edges.", "The joined cell has rearranged, moving an atom of F in Mg₃NF₃ by 1.4 Å and an atom of O in HfO₂ by 2.6 Å, and another search could end elsewhere.", "The crystals have begun to react or mix, and the values include that. These atoms have lost at least half of their shortest bonds to their own crystal, and are bonded to the other: 1 F of Mg₃NF₃ (from Mg to Hf).", "Alone, the slab of HfO₂ has rearranged, moving an atom of Hf by 1.7 Å. Its bare levels are that slab's, and the work is measured against it.", "In the joined cell, through much of the slab of HfO₂, some distances between neighbours have changed by about 0.5 Å beyond any strain, so it may no longer have the structure that is named."]}, "run_times": ["structure search with the learned potential PET-MAD and D3 (245 atoms): 1,144 s on 16 vCPUs (AMD EPYC).", "r²SCAN+rVV10 potentials and edges of a bulk crystal in our DFT code, 2 runs (6 to 7 atoms): 4 to 17 s each on 16 vCPUs (AMD EPYC, Intel Xeon).", "HSE06 band edges of a bulk crystal in our DFT code, 2 runs (6 to 7 atoms): 4 to 7 s each on 16 vCPUs (AMD EPYC, Intel Xeon).", "r²SCAN+rVV10 relaxation of a slab in our DFT code, 5 runs (105 to 245 atoms): 79 to 1,123 s each on 16 vCPUs (AMD EPYC, Intel Xeon).", "r²SCAN+rVV10 single point of a slab in our DFT code, 5 runs (105 to 245 atoms): 97 to 895 s each on 16 vCPUs (AMD EPYC, Intel Xeon)."]}